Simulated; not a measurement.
{"material": "Pmc2₁ AlInN₂(010) [wurtzite (10-10)] on Pnma LaBO₃(101)", "family": "junctions of semiconductors and insulators", "design": {"substrate": "LaBO3", "film": "AlInN2", "fit": 1}, "method": "One abrupt interface between two stoichiometric slabs in vacuum, at 0 K, with the film strained to the substrate. Indices are on the axes of each space group's standard setting. Each crystal was relaxed beforehand in r²SCAN+rVV10 in VASP. The learned potential PET-MAD ranked its faces and endings, and with D3 chose the arrangement, and but for magnetic metals and some other magnets set the film's thinning and inner displacements and each slab's far face, which DFT holds as they are. r²SCAN+rVV10 in our DFT code (PAW, 480 eV, dipole correction) relaxed up to 6 Å on each side of the interface, and the same atoms of each slab alone, for up to three pairs of endings. The values are those of the pair with the highest work of separation less the cost of its two cuts, which is the potential's less what the bare slabs gain in DFT. Band edges are those of the unstrained bulk crystals in HSE06, plus any spin–orbit shift from r²SCAN in VASP, lined up by the atoms' potentials in each slab's middle, and followed to the interface along any field there.", "check_against_measurements": {"summary": "The valence offsets were compared with published measurements on 103 pairs, whatever face was measured, and the conduction offsets on 40, many of them derived from measured gaps. They were 0.91 and 0.93 eV off (root mean square). Half of the valence offsets were within 0.38 eV, but 19 missed by over 1 eV, and the worst by 3.9 eV. Sorted afterwards, those with a face that is said to be made neutral by a partly filled plane, or with a warning of a field, did no better than predicting no change, and those with a gap of over 6 eV were about 1.2 eV off. The work and the dipole are unchecked. About a fifth of the library was added after this comparison: most of its magnets, ordered alloys and semimetals, every crystal of over 24 atoms, and those with Pr, Nd or a noble gas.", "properties": {"valence offset": {"bar": "missed, with a mean error in a change of 0.92 eV, against a bar of 0.35 and 1.76 for predicting no change", "least_change_taken_as_resolved": "0.95 eV"}, "conduction offset": {"bar": "missed, with a mean error in a change of 0.70 eV, against a bar of 0.35 and 1.42 for predicting no change", "least_change_taken_as_resolved": "0.95 eV"}}}, "warnings": ["Under this face, AlInN₂'s ordered cell has planes with unlike shares of In and Al, where a random alloy's are alike. So its bare levels and the values belong to this ordering and ending, and needn't be the alloy's.", "AlInN₂ is a small ordered cell, which stands for a crystal whose mixed atoms are usually disordered. Its gap and band edges may differ from a random one's by a few tenths of an eV.", "Nothing tests how far the two crystals would react in time, or whether this interface could be grown. Other faces, endings or oxygen contents can give very different values."], "substrate": {"formula": "LaBO3", "space_group": "Pnma", "lattice_lengths_A": [5.806, 5.108, 8.235], "face": "(101)", "cells_in_the_ending": 1, "outer_planes_before_relaxing": "O₂, LaB at 0.4 Å, LaO₂ at 0.9 Å, BO at 1.2 Å", "on_the_relaxed_bare_face": "each element's outermost atom lies at a depth of 0.0 Å for O, 0.3 Å for B and 0.5 Å for La", "hse06_gap_eV": 6.73, "r2scan_rvv10_gap_without_spin_orbit_coupling_eV": 5.33, "spin_orbit_coupling_included": true, "bare_ionisation_energy_eV": 6.79, "bare_electron_affinity_eV": 0.05}, "film": {"formula": "AlInN2", "space_group": "Pmc2_1", "lattice_lengths_A": [3.288, 5.762, 5.368], "face": "(010)", "cells_in_the_ending": 1, "outer_planes_before_relaxing": "InN, AlN at 1.0 Å, AlN at 2.7 Å", "on_the_relaxed_bare_face": "each element's outermost atom lies at a depth of 0.0 Å for N, 0.1 Å for In and 0.8 Å for Al", "note": "The lattice lengths are the unstrained crystal's, and the bare levels the strained film's.", "hse06_gap_eV": 2.51, "r2scan_rvv10_gap_without_spin_orbit_coupling_eV": 1.75, "spin_orbit_coupling_included": true, "bare_ionisation_energy_eV": 5.79, "bare_electron_affinity_eV": 3.28}, "fit": "3 cells of AlInN₂(010) on 1 of LaBO₃(101), with [001] along [010], in 51.5 Å² and 176 atoms; the film is strained by +2.1% and −4.8% in the plane and +1.1% along its normal", "values": {"valence_offset_eV": 1.71, "conduction_offset_eV": -2.51, "work_of_separation_J_per_m2": 1.22, "shortest_distance_across_A": 2.22, "interface_dipole_eV": 0.72, "alignment": "straddling (type I), with the lower conduction edge in AlInN₂ and the higher valence edge in AlInN₂"}, "standard_errors": {}, "definitions": {"valence_offset_eV": "The film's valence edge less the substrate's.", "conduction_offset_eV": "The film's conduction edge less the substrate's.", "work_of_separation_J_per_m2": "The energy to part the interface into two relaxed slabs, with the film still strained.", "shortest_distance_across_A": "The shortest distance between an atom of the substrate and one of the film.", "interface_dipole_eV": "How far joining raises the film's levels against the substrate's, from where a common vacuum level puts them."}, "search": ["the learned potential PET-MAD, with D3's dispersion, relaxed 32 placings, and has a work of separation of 1.22 J/m² for this one", "LaBO₃ ends, before relaxing and in one cell of its face, in O₂, LaB at 0.4 Å, LaO₂ at 0.9 Å, BO at 1.2 Å", "AlInN₂ ends, before relaxing and in one cell of its face, in InN, AlN at 1.0 Å, AlN at 2.7 Å", "AlInN₂'s indices are on its ordered cell's axes, and its (010) is the (10-10) face of its parent wurtzite"], "other_endings": [], "bonding": "shortest distance across 2.22 Å (In–O, the film's atom first); contacts within 1.17 times their covalent radii and 0.7 Å of both atoms' shortest: In–O 3.9 per nm² at 2.22–2.28 Å, N–La 3.9 per nm² at 2.46–2.80 Å", "structure": {"cell_A": [[5.108, 0.0, 0.0], [0.0, 10.076, 0.0], [0.0, 0.0, 56.0]], "symbols": "O O La B O O La O B O O B O La O O B La O O O O La B O O La O B O O B O La O O B La O O O O La B O O La O B O O B O La O O B La O O O O La B O O La O B O O B O La O O B La O O In N Al N N Al N In In N Al N N Al N In In N Al N N Al N In In N Al N N Al N In In N Al N N Al N In In N Al N N Al N In In N Al N N Al N In In N Al N N Al N In In N Al N N Al N In In N Al N N Al N In In N Al N N Al N In In N Al N N Al N In", "substrate_atoms": 80, "positions_from_the_learned_potential_A": [[5.05, 9.9, 7.57], [2.61, 9.91, 7.58], [1.27, 1.94, 8.04], [3.83, 0.33, 7.92], [0.1, 4.09, 8.38], [2.45, 4.07, 8.41], [1.28, 8.26, 8.69], [3.84, 1.51, 8.67], [1.27, 4.73, 8.64], [3.83, 7.54, 9.25], [1.28, 5.94, 9.31], [3.83, 8.57, 10.15], [1.28, 1.77, 10.33], [3.83, 5.21, 10.07], [5.02, 9.14, 10.55], [2.65, 9.14, 10.56], [1.28, 2.99, 11.0], [3.83, 1.37, 11.09], [0.09, 3.54, 11.4], [2.46, 3.53, 11.41], [5.02, 6.49, 12.22], [2.64, 6.49, 12.22], [1.28, 8.62, 12.58], [3.83, 7.04, 12.65], [0.09, 0.85, 13.07], [2.46, 0.85, 13.07], [1.28, 4.75, 13.37], [3.83, 8.2, 13.37], [1.28, 1.44, 13.45], [3.83, 4.14, 14.06], [1.28, 2.51, 14.31], [3.83, 5.21, 14.92], [1.28, 8.52, 15.0], [3.83, 1.9, 15.0], [5.02, 5.8, 15.3], [2.64, 5.8, 15.3], [1.28, 9.69, 15.72], [3.83, 8.07, 15.8], [0.09, 0.17, 16.14], [2.46, 0.17, 16.14], [5.02, 3.14, 16.98], [2.64, 3.14, 16.98], [1.28, 5.31, 17.31], [3.83, 3.69, 17.4], [0.09, 7.59, 17.81], [2.46, 7.59, 17.81], [1.28, 1.41, 18.11], [3.83, 4.86, 18.12], [1.28, 8.17, 18.2], [3.83, 0.8, 18.81], [1.28, 9.24, 19.05], [3.83, 1.87, 19.66], [1.28, 5.18, 19.74], [3.83, 8.63, 19.75], [5.02, 2.45, 20.05], [2.64, 2.45, 20.05], [1.27, 6.34, 20.47], [3.82, 4.75, 20.57], [0.09, 6.92, 20.86], [2.45, 6.88, 20.93], [5.05, 9.84, 21.62], [2.67, 9.82, 21.87], [1.3, 1.97, 22.03], [3.9, 0.33, 22.1], [0.14, 4.42, 22.45], [2.48, 4.2, 22.69], [1.21, 8.09, 22.93], [3.96, 1.56, 22.7], [1.31, 4.84, 23.02], [3.8, 7.32, 23.66], [1.29, 5.83, 23.99], [3.75, 8.39, 24.52], [1.58, 1.51, 24.53], [3.92, 5.14, 24.6], [4.83, 9.24, 24.48], [2.56, 8.73, 25.15], [1.34, 2.78, 25.01], [3.94, 1.19, 25.13], [0.08, 3.23, 24.88], [2.34, 3.48, 25.65], [4.14, 4.88, 48.36], [2.08, 4.88, 48.43], [1.68, 6.56, 47.63], [4.94, 6.56, 47.41], [2.37, 6.56, 45.85], [4.21, 6.56, 45.66], [4.67, 4.88, 44.84], [1.72, 4.88, 44.75], [4.26, 4.89, 42.72], [2.1, 4.88, 42.62], [1.66, 6.56, 41.76], [4.92, 6.57, 41.62], [2.36, 6.57, 40.03], [4.21, 6.56, 39.89], [4.66, 4.88, 39.03], [1.71, 4.89, 38.93], [4.26, 4.89, 36.89], [2.1, 4.88, 36.79], [1.66, 6.56, 35.93], [4.92, 6.57, 35.79], [2.36, 6.57, 34.2], [4.21, 6.56, 34.06], [4.66, 4.88, 33.2], [1.71, 4.89, 33.1], [4.26, 4.91, 31.08], [2.1, 4.93, 30.98], [1.65, 6.58, 30.05], [4.9, 6.55, 29.94], [2.35, 6.58, 28.28], [4.23, 6.59, 28.17], [4.59, 4.91, 27.29], [1.59, 4.83, 27.36], [4.14, 8.24, 48.36], [2.08, 8.24, 48.43], [1.68, 9.92, 47.63], [4.94, 9.92, 47.41], [2.37, 9.92, 45.85], [4.21, 9.92, 45.66], [4.67, 8.24, 44.84], [1.72, 8.24, 44.75], [4.26, 8.25, 42.72], [2.1, 8.24, 42.62], [1.66, 9.92, 41.76], [4.92, 9.93, 41.62], [2.36, 9.93, 40.03], [4.21, 9.92, 39.89], [4.66, 8.24, 39.03], [1.71, 8.25, 38.93], [4.26, 8.25, 36.89], [2.1, 8.24, 36.79], [1.66, 9.92, 35.93], [4.92, 9.93, 35.79], [2.36, 9.93, 34.2], [4.21, 9.92, 34.06], [4.66, 8.24, 33.2], [1.71, 8.25, 33.1], [4.27, 8.21, 31.08], [2.11, 8.21, 30.97], [1.67, 9.86, 30.15], [4.93, 9.91, 30.0], [2.38, 9.85, 28.39], [4.24, 9.83, 28.26], [4.69, 8.24, 27.38], [1.67, 8.26, 27.13], [4.14, 1.52, 48.36], [2.08, 1.52, 48.43], [1.68, 3.2, 47.63], [4.94, 3.2, 47.41], [2.37, 3.21, 45.85], [4.21, 3.21, 45.66], [4.67, 1.53, 44.84], [1.72, 1.52, 44.75], [4.26, 1.53, 42.72], [2.1, 1.52, 42.62], [1.66, 3.21, 41.76], [4.92, 3.21, 41.62], [2.36, 3.21, 40.03], [4.21, 3.21, 39.89], [4.66, 1.52, 39.03], [1.71, 1.53, 38.93], [4.26, 1.53, 36.89], [2.1, 1.52, 36.79], [1.66, 3.21, 35.93], [4.92, 3.21, 35.79], [2.36, 3.21, 34.2], [4.21, 3.21, 34.06], [4.66, 1.52, 33.2], [1.71, 1.53, 33.1], [4.27, 1.53, 31.07], [2.1, 1.51, 30.97], [1.66, 3.25, 30.22], [4.93, 3.22, 29.98], [2.37, 3.26, 28.52], [4.2, 3.27, 28.23], [4.6, 1.52, 27.46], [1.55, 1.54, 27.76]], "relaxed_positions_A": [[5.05, 9.9, 7.57], [2.61, 9.91, 7.58], [1.27, 1.94, 8.04], [3.83, 0.33, 7.92], [0.1, 4.09, 8.38], [2.45, 4.07, 8.41], [1.28, 8.26, 8.69], [3.84, 1.51, 8.67], [1.27, 4.73, 8.64], [3.83, 7.54, 9.25], [1.28, 5.94, 9.31], [3.83, 8.57, 10.15], [1.28, 1.77, 10.33], [3.83, 5.21, 10.07], [5.02, 9.14, 10.55], [2.65, 9.14, 10.56], [1.28, 2.99, 11.0], [3.83, 1.37, 11.09], [0.09, 3.54, 11.4], [2.46, 3.53, 11.41], [5.02, 6.49, 12.22], [2.64, 6.49, 12.22], [1.28, 8.62, 12.58], [3.83, 7.04, 12.65], [0.09, 0.85, 13.07], [2.46, 0.85, 13.07], [1.28, 4.75, 13.37], [3.83, 8.2, 13.37], [1.28, 1.44, 13.45], [3.83, 4.14, 14.06], [1.28, 2.51, 14.31], [3.83, 5.21, 14.92], [1.28, 8.52, 15.0], [3.83, 1.9, 15.0], [5.02, 5.8, 15.3], [2.64, 5.8, 15.3], [1.28, 9.69, 15.72], [3.83, 8.07, 15.8], [0.09, 0.17, 16.14], [2.46, 0.17, 16.14], [5.02, 3.14, 16.98], [2.64, 3.14, 16.98], [1.28, 5.31, 17.31], [3.83, 3.69, 17.4], [0.09, 7.59, 17.81], [2.46, 7.59, 17.81], [1.28, 1.41, 18.11], [3.83, 4.86, 18.12], [1.28, 8.17, 18.2], [3.83, 0.8, 18.81], [1.28, 9.24, 19.05], [3.83, 1.87, 19.66], [1.28, 5.18, 19.74], [3.83, 8.63, 19.75], [5.02, 2.45, 20.05], [2.64, 2.45, 20.05], [1.27, 6.34, 20.47], [3.83, 4.75, 20.56], [0.09, 6.91, 20.87], [2.45, 6.88, 20.92], [5.04, 9.83, 21.63], [2.67, 9.82, 21.89], [1.3, 1.96, 22.03], [3.89, 0.33, 22.12], [0.13, 4.4, 22.46], [2.47, 4.17, 22.68], [1.22, 8.07, 22.93], [3.96, 1.56, 22.72], [1.31, 4.82, 23.02], [3.81, 7.31, 23.67], [1.3, 5.81, 23.99], [3.76, 8.39, 24.52], [1.59, 1.49, 24.58], [3.92, 5.12, 24.57], [4.85, 9.22, 24.5], [2.57, 8.74, 25.14], [1.34, 2.77, 25.04], [3.95, 1.16, 25.13], [0.08, 3.21, 24.89], [2.34, 3.48, 25.67], [4.13, 4.89, 48.38], [2.07, 4.88, 48.44], [1.67, 6.56, 47.65], [4.93, 6.56, 47.43], [2.36, 6.57, 45.87], [4.2, 6.57, 45.68], [4.65, 4.89, 44.86], [1.7, 4.89, 44.77], [4.25, 4.89, 42.74], [2.09, 4.88, 42.64], [1.65, 6.57, 41.78], [4.91, 6.57, 41.63], [2.35, 6.57, 40.05], [4.2, 6.57, 39.91], [4.64, 4.88, 39.05], [1.69, 4.89, 38.95], [4.25, 4.89, 36.91], [2.09, 4.88, 36.81], [1.65, 6.57, 35.95], [4.91, 6.57, 35.81], [2.35, 6.57, 34.22], [4.2, 6.57, 34.08], [4.64, 4.88, 33.22], [1.69, 4.89, 33.12], [4.25, 4.91, 31.08], [2.09, 4.94, 31.0], [1.64, 6.58, 30.05], [4.9, 6.56, 29.94], [2.34, 6.58, 28.27], [4.22, 6.6, 28.16], [4.58, 4.92, 27.29], [1.58, 4.83, 27.34], [4.13, 8.24, 48.38], [2.07, 8.24, 48.44], [1.67, 9.92, 47.65], [4.93, 9.92, 47.43], [2.36, 9.92, 45.87], [4.2, 9.93, 45.68], [4.65, 8.25, 44.86], [1.7, 8.24, 44.77], [4.25, 8.25, 42.74], [2.09, 8.24, 42.64], [1.65, 9.93, 41.78], [4.91, 9.93, 41.63], [2.35, 9.93, 40.05], [4.2, 9.93, 39.91], [4.64, 8.24, 39.05], [1.69, 8.25, 38.95], [4.25, 8.25, 36.91], [2.09, 8.24, 36.81], [1.65, 9.93, 35.95], [4.91, 9.93, 35.81], [2.35, 9.93, 34.22], [4.2, 9.93, 34.08], [4.64, 8.24, 33.22], [1.69, 8.25, 33.12], [4.26, 8.22, 31.08], [2.1, 8.22, 30.98], [1.65, 9.87, 30.16], [4.92, 9.92, 30.02], [2.37, 9.86, 28.4], [4.23, 9.84, 28.27], [4.69, 8.25, 27.4], [1.67, 8.28, 27.12], [4.13, 1.53, 48.38], [2.07, 1.53, 48.44], [1.67, 3.21, 47.65], [4.93, 3.21, 47.43], [2.36, 3.21, 45.87], [4.2, 3.21, 45.68], [4.65, 1.53, 44.86], [1.7, 1.53, 44.77], [4.25, 1.53, 42.74], [2.09, 1.53, 42.64], [1.65, 3.21, 41.78], [4.91, 3.21, 41.63], [2.35, 3.22, 40.05], [4.2, 3.21, 39.91], [4.64, 1.53, 39.05], [1.69, 1.53, 38.95], [4.25, 1.53, 36.91], [2.09, 1.53, 36.81], [1.65, 3.21, 35.95], [4.91, 3.21, 35.81], [2.35, 3.22, 34.22], [4.2, 3.21, 34.08], [4.64, 1.53, 33.22], [1.69, 1.53, 33.12], [4.25, 1.54, 31.07], [2.08, 1.52, 30.98], [1.64, 3.25, 30.22], [4.91, 3.23, 29.98], [2.36, 3.27, 28.52], [4.18, 3.28, 28.23], [4.59, 1.52, 27.47], [1.54, 1.55, 27.74]], "largest_force_eV_per_A": 0.01}, "run_times": ["structure search with the learned potential PET-MAD and D3 (176 atoms): 348 s on 16 vCPUs (AMD EPYC).", "r²SCAN+rVV10 potentials and edges of a bulk crystal in our DFT code, 2 runs (8 to 20 atoms): 5 to 9 s each on 16 vCPUs (AMD EPYC).", "HSE06 band edges of a bulk crystal in our DFT code, 2 runs (8 to 20 atoms): 9 to 14 s each on 16 vCPUs (AMD EPYC).", "r²SCAN+rVV10 relaxation of a slab in our DFT code, 3 runs (80 to 176 atoms): 64 to 779 s each on 16 vCPUs (Intel Xeon).", "r²SCAN+rVV10 single point of a slab in our DFT code, 3 runs (80 to 176 atoms): 27 to 147 s each on 16 vCPUs (AMD EPYC, Intel Xeon)."]}